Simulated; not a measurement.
{"series": "Pairs of an interstitial H with a defect on a site of O in cuprite Cu2O, at the charge 0", "what_changes": "the partner", "about": "These values are gathered from the members' own records, and the series may have further members that aren't given here. A pair of members is compared in the methods that have both. The methods disagree on it if two put it in opposite orders, each by more than any stated margin, and it's otherwise too close to tell if one is within that margin. Signs are counted likewise. A percentage is null where the mean size is within the margin. Agreement between methods doesn't show that they're right.", "quantities": [{"quantity": "the relaxation volume, in Å³", "methods_and_checks": ["Plane-wave PAW DFT, from supercells' stresses, with each method on its own lattice. Against measurements, and as a share of their mean size, HSE06 missed the volumes of 12 dopants in Si, Ge, GaAs and diamond by 20% on average, the pressure shifts of 16 levels in Si, Ge, GaAs and InP by 19%, and the traceless dipoles of 6 defects in Si and diamond by 26%, with every clear sign right. Most of those levels' shifts are largely the band's own. No other host was checked, and so no oxide or nitride."], "members": [{"member": "Cl on a site of O", "HSE06": 10.9, "DD-r²SCAN": 7.8, "r²SCAN": 5.1, "HSEsol": 8.2}, {"member": "N on a site of O", "HSE06": 1.7, "DD-r²SCAN": 1.1, "r²SCAN": 0.2}], "agreement": {"margin": 0.7, "all methods": {"on_each_member's_sign": {"agree": 1, "disagree": 0, "too_close_to_tell": 1}, "on_each_pair's_order": {"agree": 1, "disagree": 0}}, "DD-r²SCAN against HSE06": {"on_each_member's_sign": {"agree": 2, "disagree": 0}, "on_each_pair's_order": {"agree": 1, "disagree": 0}, "mean_difference": -1.85, "mean_absolute_difference_as_percent_of_the_mean_size": 29.4, "mean_absolute_difference_in_changes_between_members_as_percent_of_their_mean_size": 27.2}, "r²SCAN against HSE06": {"on_each_member's_sign": {"agree": 1, "disagree": 0, "too_close_to_tell": 1}, "on_each_pair's_order": {"agree": 1, "disagree": 0}, "mean_difference": -3.65, "mean_absolute_difference_as_percent_of_the_mean_size": 57.9, "mean_absolute_difference_in_changes_between_members_as_percent_of_their_mean_size": 46.7}}}]}